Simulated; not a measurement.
{"formula": "Ba3Ga(BO3)3", "space_group": "R-3", "property": "band gap", "method": {"name": "HSE06, without phonons or spin–orbit coupling, but for the values that name the coupling", "program": "dft", "known_error": "In our tests on crystals other than halides to which it gave 4 to 6 eV, HSE06 missed 14 measured band gaps by 0.4 eV on average, nearly always too narrow, and 28 edges of absorption by as much, either way."}, "notes": ["Coordinates of k are in the reciprocal axes of the conventional cell."], "structure": {"cell": {"a": 12.63, "c": 9.124}, "sites": [["Ba", "18f", 0.0381, 0.4715, 0.3025], ["Ga", "3a", 0, 0, 0], ["Ga", "3b", 0, 0, 0.5], ["B", "18f", 0.0522, 0.1762, 0.2332], ["O", "18f", 0.0144, 0.2563, 0.1903], ["O", "18f", 0.0267, 0.8881, 0.1359], ["O", "18f", 0.0458, 0.1486, 0.3815]], "relaxed_in": "r²SCAN", "starting_structure": "a guess, made by putting other elements into another crystal's structure, and relaxing or resizing it with learned potentials"}, "values": {"band_gap_eV": 5.89, "gap_type": "indirect", "valence_top_at": "zone-boundary point k = (0, 1, 0.5)", "conduction_bottom_at": "Γ", "least_direct_gap_eV": 6.03, "least_direct_gap_at": "Γ", "band_gap_with_spin_orbit_eV": 5.88}, "ground_state": {"method": "r²SCAN", "program": "dft", "energy_above_hull_meV_per_atom": 0, "band_gap_eV": 4.77, "magnetic_order": "none"}, "notes_on_the_results": {"notes": ["The gap with spin–orbit coupling is HSE06's, less the 0.01 eV that the coupling takes from the gap in r²SCAN on this structure."]}, "run_times": {"this_property": ["HSE06 single point with band energies (32 atoms, 3×3×3 k-mesh, bands at 3 k-points): 41 s on 16 vCPUs (AMD EPYC).", "r²SCAN+SOC single point with band energies (32 atoms, 3×3×3 k-mesh, with a search for the band edges over many further k-points): 22 s on 16 vCPUs (AMD EPYC).", "Together these used 17 vCPU-minutes.", "Of these, the runs added for a study of the band edges with spin–orbit coupling (methods run: r²SCAN+SOC) used 5.9 vCPU-minutes.", "A calculation may also rest on runs that weren't added for it."]}}